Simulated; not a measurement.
{"formula": "NiZr4S8", "space_group": "C2/m", "property": "orbital make-up of the electronic states", "method": {"name": "r²SCAN, with Löwdin's projections of the states", "program": "our DFT code", "known_error": "In our tests on 61 crystals, our DFT code and VASP agreed within 0.05 eV on a centre and 1 point on a share nine times in ten, but another choice of orbitals often changes a share by 10 to 60% of itself, and typically moves a centre by 0.1 eV, or by 0.3 for an early metal's d and 0.7 for a metal's p."}, "notes": ["Our DFT code projects the states on free atoms' orbitals, made orthogonal by Löwdin's method, and our own script averages over energy, so counts and shares are approximate.", "A shell's centre is the mean energy of the middle 80% of its filled states, over all its element's atoms, and its marks are the means around their 10% and 90% points. Its count includes its share of the bonds, so a formally empty shell has one too.", "Energies are from the Fermi level, and states are counted down to −12 eV, or −17 for Zr 4d and S 3p. A shell may have gaps between its marks, so its centre is a mean and needn't be a level. Weight in a distant band can pull a mark far out, and the centre too.", "Densities of states are of both spins, and are converged to about 5%, except beside narrow peaks and in dips. Those at the Fermi level are averaged over about 0.1 eV, so beside a steep edge they take in its tail.", "The rest of the states lies in shells that aren't named, such as most elements' outer s, or in no orbital, as between the atoms. Most metals' empty p shells aren't projected on, so their neighbours' counts and shares take in part of that weight.", "The remaining notes are on the crystal's structure and ground state.", "Without a U, r²SCAN can turn an insulating sulfide or selenide with moments into a metal, as r²SCAN did GaV₄S₈ in our tests, though most such metals had no gap in HSE06 either.", "r²SCAN can give a metal moments that are too large, or that the real one lacks, and can choose the wrong order."], "structure": {"cell": {"a": 11.616, "b": 7.273, "c": 8.539, "beta": 132.69}, "sites": [["Ni", "2a", 0, 0, 0], ["Zr", "4h", 0, 0.2526, 0.5], ["Zr", "4i", 0.2636, 0, 0.0021], ["S", "4i", 0.0355, 0, 0.3224], ["S", "4i", 0.4504, 0, 0.6608], ["S", "8j", 0.202, 0.2385, 0.1638]], "relaxed_in": "r²SCAN", "starting_structure": "a guess, made by putting other elements into another crystal's structure, and relaxing or resizing it with learned potentials"}, "values": {"filled_shells": {"Ni 3d": {"electrons_per_atom": 8.7, "centre_eV": -2.06, "lower_mark_eV": -4.3, "upper_mark_eV": -0.9}, "Zr 4d": {"electrons_per_atom": 2.7, "centre_eV": null, "lower_mark_eV": null, "upper_mark_eV": -1.2}, "S 3p": {"electrons_per_atom": 4.6, "centre_eV": -3.96, "lower_mark_eV": -5.6, "upper_mark_eV": -2.2}}, "states_at_the_fermi_level_per_eV_per_atom": 0.3, "mean_states_per_eV_per_atom_in_ranges_from_the_fermi_level": {"−1.5 to 0 eV": 0.27, "−0.3 to 0 eV": 0.43, "0 to 0.3 eV": 0.31, "0 to 1.5 eV": 0.53}, "shares_at_the_fermi_level_percent": {"Zr 4d": 50, "Ni 3d": 28, "S 3p": 16, "the rest": 6}, "states_at_the_fermi_level_per_eV_per_atom_of_its_element": {"Ni 3d": 1.12, "Zr 4d": 0.5, "S 3p": 0.079}}, "ground_state": {"method": "r²SCAN", "program": "our DFT code", "energy_above_hull_meV_per_atom": 50, "magnetic_order": "antiferromagnetic"}, "notes_on_the_results": {"notes": ["Part of Zr 4d lies far down, among the s bands, which pull its lower mark down to −10.9 eV, and can pull its centre too, which comes out at −4.40 eV, so neither is given as a value.", "Within 1.5 eV of the Fermi level the density of states, per eV and atom and averaged over about 0.1 eV, is highest (0.87) at the lower end of that range. Unaveraged, it is under 0.002, as in a gap or a very light band, from about −0.88 to −0.63 eV."]}, "run_times": {"this_property": ["Our DFT code, r²SCAN single point with density of states (26 atoms, 80 k-points, 576-point k-mesh for the density of states, spin-polarised): 2.5 min on 16 vCPUs (Intel Xeon)."]}}